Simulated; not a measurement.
{"series": "Paramagnetic pairs with a vacancy of Ga in crystalline InGaZnO₄, with Ga and Zn ordered in rows, at the charge -1", "what_changes": "its partner (a small v is a vacancy)", "about": "These values are gathered from the members' own records, and the series may have further members that aren't given here. A pair of members is compared in the methods that have both. The methods disagree on it if two put it in opposite orders, each by more than any stated margin, and it's otherwise too close to tell if one is within that margin. Signs are counted likewise. A percentage is null where the mean size is within the margin. Agreement between methods doesn't show that they're right.", "quantities": [{"quantity": "the principal hyperfine coupling of ⁶⁹Ga, for the shell and along the axis where it's largest in HSE06, in MHz", "methods_and_checks": ["These are calculated by DFT in VASP, in HSE06, a dielectric-dependent PBE0, r²SCAN and PBEsol, all at HSE06's static structure, with no spin–orbit coupling. Even in the hybrids, a small isotropic part can be off by tens of per cent or more for that reason, as each record's tests on radicals show. Each cell has one k-point. For the same spin density a coupling goes as 1/S. Against measured couplings, HSE06's median error in size was 7% for nuclei other than transition-metal guests' own, which passed our check, and 39% for those, which missed it: d³ and d⁵ ions were too small, and the d⁷ and d⁸ ions of Co, Ni and Cu too large."], "members": [{"member": "H_i, S = 1/2", "note": "never the lowest charge", "HSE06": -92.2, "DD-PBE0": -91.4, "r²SCAN": -85.7, "PBEsol": -69.0}, {"member": "Hf_In, S = 1/2", "note": "on site 2 of In's 2 kinds (6 O at a mean 2.19 Å in the crystal)", "HSE06": -47.9, "DD-PBE0": -47.6, "r²SCAN": -46.3, "PBEsol": -44.4}, {"member": "Si_Ga, S = 1/2", "note": "never the lowest charge", "HSE06": -92.8, "DD-PBE0": -92.1, "r²SCAN": -87.0, "PBEsol": -72.3}, {"member": "Sn_Ga, S = 1/2", "note": "never the lowest charge", "HSE06": -93.2, "DD-PBE0": -92.4, "r²SCAN": -88.6, "PBEsol": -72.4}, {"member": "Sn_In, S = 1/2", "note": "on site 2 of In's 2 kinds (6 O at a mean 2.19 Å in the crystal)", "HSE06": -54.8, "DD-PBE0": -54.5, "r²SCAN": -50.7}, {"member": "W_In, S = 1/2", "note": "on site 2 of In's 2 kinds (6 O at a mean 2.19 Å in the crystal); its one k-point may be rough; the PAW file's error in its metal's a is large. In PBEsol this coupling differs between the one k-point and a mesh by 18% of the larger.", "HSE06": 29.2, "DD-PBE0": 29.3, "r²SCAN": 33.8, "PBEsol": 25.1}], "agreement": {"margin": 1.0, "all methods": {"on_each_member's_sign": {"agree": 6, "disagree": 0}, "on_each_pair's_order": {"agree": 12, "disagree": 0, "too_close_to_tell": 3}}, "DD-PBE0 against HSE06": {"on_each_member's_sign": {"agree": 6, "disagree": 0}, "on_each_pair's_order": {"agree": 12, "disagree": 0, "too_close_to_tell": 3}, "mean_difference": 0.5, "mean_absolute_difference_as_percent_of_the_mean_size": 0.7, "mean_absolute_difference_in_changes_between_members_as_percent_of_their_mean_size": 0.7}, "r²SCAN against HSE06": {"on_each_member's_sign": {"agree": 6, "disagree": 0}, "on_each_pair's_order": {"agree": 12, "disagree": 0, "too_close_to_tell": 3}, "mean_difference": 4.53, "mean_absolute_difference_as_percent_of_the_mean_size": 6.6, "mean_absolute_difference_in_changes_between_members_as_percent_of_their_mean_size": 3.8}, "PBEsol against HSE06": {"on_each_member's_sign": {"agree": 5, "disagree": 0}, "on_each_pair's_order": {"agree": 7, "disagree": 0, "too_close_to_tell": 3}, "mean_difference": 12.8, "mean_absolute_difference_as_percent_of_the_mean_size": 20.3, "mean_absolute_difference_in_changes_between_members_as_percent_of_their_mean_size": 24.8}}}, {"quantity": "the principal hyperfine coupling of ¹¹⁵In, for the shell and along the axis where it's largest in HSE06, in MHz", "methods_and_checks": ["These are calculated by DFT in VASP, in HSE06, a dielectric-dependent PBE0, r²SCAN and PBEsol, all at HSE06's static structure, with no spin–orbit coupling. Even in the hybrids, a small isotropic part can be off by tens of per cent or more for that reason, as each record's tests on radicals show. Each cell has one k-point. For the same spin density a coupling goes as 1/S. Against measured couplings, HSE06's median error in size was 7% for nuclei other than transition-metal guests' own, which passed our check, and 39% for those, which missed it: d³ and d⁵ ions were too small, and the d⁷ and d⁸ ions of Co, Ni and Cu too large."], "members": [{"member": "H_i, S = 1/2", "note": "never the lowest charge", "HSE06": -12.8, "DD-PBE0": -12.4, "r²SCAN": -21.3, "PBEsol": -17.7}, {"member": "Hf_In, S = 1/2", "note": "on site 2 of In's 2 kinds (6 O at a mean 2.19 Å in the crystal)", "HSE06": -4.54, "DD-PBE0": -4.38, "r²SCAN": -7.66, "PBEsol": -10.7}, {"member": "Si_Ga, S = 1/2", "note": "never the lowest charge", "HSE06": -12.8, "DD-PBE0": -12.3, "r²SCAN": -25.5, "PBEsol": -28.2}, {"member": "Sn_Ga, S = 1/2", "note": "never the lowest charge", "HSE06": -14.0, "DD-PBE0": -13.4, "r²SCAN": -28.8, "PBEsol": -28.5}, {"member": "Sn_In, S = 1/2", "note": "on site 2 of In's 2 kinds (6 O at a mean 2.19 Å in the crystal)", "HSE06": -4.25, "DD-PBE0": -4.1, "r²SCAN": -7.21}, {"member": "W_In, S = 1/2", "note": "on site 2 of In's 2 kinds (6 O at a mean 2.19 Å in the crystal); its one k-point may be rough; the PAW file's error in its metal's a is large", "HSE06": 360.0, "DD-PBE0": 358.0, "r²SCAN": 474.0, "PBEsol": 695.0}], "agreement": {"margin": 1.0, "all methods": {"on_each_member's_sign": {"agree": 6, "disagree": 0}, "on_each_pair's_order": {"agree": 11, "disagree": 0, "too_close_to_tell": 4}}, "DD-PBE0 against HSE06": {"on_each_member's_sign": {"agree": 6, "disagree": 0}, "on_each_pair's_order": {"agree": 12, "disagree": 0, "too_close_to_tell": 3}, "mean_difference": -0.0317, "mean_absolute_difference_as_percent_of_the_mean_size": 0.9, "mean_absolute_difference_in_changes_between_members_as_percent_of_their_mean_size": 0.8}, "r²SCAN against HSE06": {"on_each_member's_sign": {"agree": 6, "disagree": 0}, "on_each_pair's_order": {"agree": 13, "disagree": 0, "too_close_to_tell": 2}, "mean_difference": 12.0, "mean_absolute_difference_as_percent_of_the_mean_size": 38.2, "mean_absolute_difference_in_changes_between_members_as_percent_of_their_mean_size": 35.6}, "PBEsol against HSE06": {"on_each_member's_sign": {"agree": 5, "disagree": 0}, "on_each_pair's_order": {"agree": 8, "disagree": 0, "too_close_to_tell": 2}, "mean_difference": 58.8, "mean_absolute_difference_as_percent_of_the_mean_size": 93.0, "mean_absolute_difference_in_changes_between_members_as_percent_of_their_mean_size": 93.9}}}, {"quantity": "the principal hyperfine coupling of ¹⁷O, for the shell and along the axis where it's largest in HSE06, in MHz", "methods_and_checks": ["These are calculated by DFT in VASP, in HSE06, a dielectric-dependent PBE0, r²SCAN and PBEsol, all at HSE06's static structure, with no spin–orbit coupling. Even in the hybrids, a small isotropic part can be off by tens of per cent or more for that reason, as each record's tests on radicals show. Each cell has one k-point. For the same spin density a coupling goes as 1/S. Against measured couplings, HSE06's median error in size was 7% for nuclei other than transition-metal guests' own, which passed our check, and 39% for those, which missed it: d³ and d⁵ ions were too small, and the d⁷ and d⁸ ions of Co, Ni and Cu too large."], "members": [{"member": "H_i, S = 1/2", "note": "never the lowest charge", "HSE06": -287.0, "DD-PBE0": -287.0, "r²SCAN": -281.0, "PBEsol": -162.0}, {"member": "Hf_In, S = 1/2", "note": "on site 2 of In's 2 kinds (6 O at a mean 2.19 Å in the crystal)", "HSE06": -309.0, "DD-PBE0": -310.0, "r²SCAN": -327.0, "PBEsol": -184.0}, {"member": "Si_Ga, S = 1/2", "note": "never the lowest charge", "HSE06": -288.0, "DD-PBE0": -289.0, "r²SCAN": -284.0, "PBEsol": -169.0}, {"member": "Sn_Ga, S = 1/2", "note": "never the lowest charge", "HSE06": -292.0, "DD-PBE0": -292.0, "r²SCAN": -288.0, "PBEsol": -167.0}, {"member": "Sn_In, S = 1/2", "note": "on site 2 of In's 2 kinds (6 O at a mean 2.19 Å in the crystal)", "HSE06": -308.0, "DD-PBE0": -308.0, "r²SCAN": -322.0}, {"member": "W_In, S = 1/2", "note": "on site 2 of In's 2 kinds (6 O at a mean 2.19 Å in the crystal); its one k-point may be rough; the PAW file's error in its metal's a is large", "HSE06": -15.2, "DD-PBE0": -15.2, "r²SCAN": -20.2, "PBEsol": -16.1}], "agreement": {"margin": 1.0, "all methods": {"on_each_member's_sign": {"agree": 6, "disagree": 0}, "on_each_pair's_order": {"agree": 12, "disagree": 1, "too_close_to_tell": 2}}, "DD-PBE0 against HSE06": {"on_each_member's_sign": {"agree": 6, "disagree": 0}, "on_each_pair's_order": {"agree": 13, "disagree": 0, "too_close_to_tell": 2}, "mean_difference": -0.333, "mean_absolute_difference_as_percent_of_the_mean_size": 0.1, "mean_absolute_difference_in_changes_between_members_as_percent_of_their_mean_size": 0.5}, "r²SCAN against HSE06": {"on_each_member's_sign": {"agree": 6, "disagree": 0}, "on_each_pair's_order": {"agree": 13, "disagree": 0, "too_close_to_tell": 2}, "mean_difference": -3.83, "mean_absolute_difference_as_percent_of_the_mean_size": 3.4, "mean_absolute_difference_in_changes_between_members_as_percent_of_their_mean_size": 11.9}, "PBEsol against HSE06": {"on_each_member's_sign": {"agree": 5, "disagree": 0}, "on_each_pair's_order": {"agree": 8, "disagree": 1, "too_close_to_tell": 1}, "mean_difference": 98.6, "mean_absolute_difference_as_percent_of_the_mean_size": 41.5, "mean_absolute_difference_in_changes_between_members_as_percent_of_their_mean_size": 43.5}}}, {"quantity": "the principal hyperfine coupling of ⁶⁷Zn, for the shell and along the axis where it's largest in HSE06, in MHz", "methods_and_checks": ["These are calculated by DFT in VASP, in HSE06, a dielectric-dependent PBE0, r²SCAN and PBEsol, all at HSE06's static structure, with no spin–orbit coupling. Even in the hybrids, a small isotropic part can be off by tens of per cent or more for that reason, as each record's tests on radicals show. Each cell has one k-point. For the same spin density a coupling goes as 1/S. Against measured couplings, HSE06's median error in size was 7% for nuclei other than transition-metal guests' own, which passed our check, and 39% for those, which missed it: d³ and d⁵ ions were too small, and the d⁷ and d⁸ ions of Co, Ni and Cu too large."], "members": [{"member": "H_i, S = 1/2", "note": "never the lowest charge. The a of Zn is rough here, as it leaves out the core's polarisation. VASP's term for that is 16% of it in PBEsol.", "HSE06": -34.1, "DD-PBE0": -34.0, "r²SCAN": -41.1}, {"member": "Hf_In, S = 1/2", "note": "on site 2 of In's 2 kinds (6 O at a mean 2.19 Å in the crystal)", "HSE06": -21.8, "DD-PBE0": -21.7, "r²SCAN": -25.3, "PBEsol": -20.8}, {"member": "Si_Ga, S = 1/2", "note": "never the lowest charge. The a of Zn is rough here, as it leaves out the core's polarisation. VASP's term for that is 16% of it in PBEsol.", "HSE06": -34.0, "DD-PBE0": -33.8, "r²SCAN": -42.0}, {"member": "Sn_Ga, S = 1/2", "note": "never the lowest charge", "HSE06": -30.0, "DD-PBE0": -29.9, "r²SCAN": -36.7, "PBEsol": -26.5}, {"member": "Sn_In, S = 1/2", "note": "on site 2 of In's 2 kinds (6 O at a mean 2.19 Å in the crystal)", "HSE06": -21.5, "DD-PBE0": -21.4, "r²SCAN": -24.7}, {"member": "W_In, S = 1/2", "note": "on site 2 of In's 2 kinds (6 O at a mean 2.19 Å in the crystal); its one k-point may be rough; the PAW file's error in its metal's a is large", "HSE06": 5.69, "DD-PBE0": 5.72, "r²SCAN": 6.34, "PBEsol": 4.04}]}]}